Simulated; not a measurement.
{"material": "P6₃/mmc AgCoO₂(0001) on P6₃/mmc BN(0001)", "family": "junctions of semiconductors and insulators", "design": {"substrate": "BN", "film": "AgCoO2", "fit": 1}, "method": "One abrupt interface between two stoichiometric slabs in vacuum, at 0 K, with the film strained to the substrate. Indices are on the axes of each space group's standard setting. Each crystal was relaxed beforehand in r²SCAN+rVV10 in VASP. The learned potential PET-MAD ranked its faces and endings, and with D3 chose the arrangement, and but for magnetic metals and some other magnets set the film's thinning and inner displacements and each slab's far face, which DFT holds as they are. r²SCAN+rVV10 in our DFT code (PAW, 480 eV, dipole correction) relaxed up to 6 Å on each side of the interface, and the same atoms of each slab alone, for up to three pairs of endings. The values are those of the pair with the highest work of separation less the cost of its two cuts, which is the potential's less what the bare slabs gain in DFT. That pair's bare film is then compared, by its shape, with a table, made once beforehand, of the substrates that this library's calculations relaxed for the same cut of its face. Here the most like of them lies clearly above the lowest in a cell that tiles this one, of those with no more paired anions. So the film is also started from that lowest slab, strained to fit, and relaxed and run in the same way as the search's. It ends 0.11 J/m² lower, so the work of separation, the film's bare levels and the dipole are that film's. The field that carries the film's band edges to the interface in the joined cell is still fitted with the search's own film. Band edges are those of the unstrained bulk crystals in HSE06, plus any spin–orbit shift, lined up by the atoms' potentials in each slab's middle, and followed to the interface along any field there. The spin–orbit shifts of AgCoO₂ are from r²SCAN in VASP.", "check_against_measurements": {"summary": "The valence offsets were compared with published measurements on 103 pairs, whatever face was measured, and the conduction offsets on 40, many of them derived from measured gaps. They were 0.91 and 0.93 eV off (root mean square). Half of the valence offsets were within 0.38 eV, but 19 missed by over 1 eV, and the worst by 3.9 eV. Sorted afterwards, those with a face that is said to be made neutral by a partly filled plane, or with a warning of a field, did no better than predicting no change, and those with a gap of over 6 eV were about 1.2 eV off. The work and the dipole are unchecked. About a fifth of the library was added after this comparison: most of its magnets, ordered alloys and semimetals, every crystal of over 24 atoms, and those with Pr, Nd or a noble gas.", "properties": {"valence offset": {"bar": "missed, with a mean error in a change of 0.92 eV, against a bar of 0.35 and 1.76 for predicting no change", "least_change_taken_as_resolved": "0.95 eV"}, "conduction offset": {"bar": "missed, with a mean error in a change of 0.70 eV, against a bar of 0.35 and 1.42 for predicting no change", "least_change_taken_as_resolved": "0.95 eV"}}}, "warnings": ["Nothing tests how far the two crystals would react in time, or whether this interface could be grown. Other faces, endings or oxygen contents can give very different values."], "caution": "Some of these results are doubtful; see the notes after them.", "substrate": {"formula": "BN", "space_group": "P6_3/mmc", "lattice_lengths_A": [2.502, 2.502, 6.471], "face": "(0001)", "cells_in_the_ending": 1, "outer_planes_before_relaxing": "BN, BN at 3.2 Å", "on_the_relaxed_bare_face": "each element's outermost atom lies at a depth of 0.0 Å for B and 0.0 Å for N", "hse06_gap_eV": 5.5, "r2scan_rvv10_gap_without_spin_orbit_coupling_eV": 4.72, "spin_orbit_coupling_included": false, "bare_ionisation_energy_eV": 6.57, "bare_electron_affinity_eV": 1.07}, "film": {"formula": "AgCoO2", "space_group": "P6_3/mmc", "lattice_lengths_A": [2.853, 2.853, 12.242], "face": "(0001)", "cells_in_the_ending": 2, "outer_planes_before_relaxing": "Ag, O₂ at 2.1 Å", "on_the_relaxed_bare_face": "each element's outermost atom lies at a depth of 0.0 Å for Ag, 1.8 Å for O and 2.7 Å for Co", "note": "The lattice lengths are the unstrained crystal's, and the bare levels the strained film's.", "hse06_gap_eV": 2.75, "r2scan_rvv10_gap_without_spin_orbit_coupling_eV": 1.12, "spin_orbit_coupling_included": true, "bare_ionisation_energy_eV": 5.87, "bare_electron_affinity_eV": 3.13}, "fit": "6 cells of AgCoO₂(0001) on 8 of BN(0001), with [1-100] along [11-20], in 43.4 Å² and 192 atoms; the film is strained by +1.3% and +1.3% in the plane and −0.2% along its normal", "values": {"valence_offset_eV": 2.84, "conduction_offset_eV": 0.09, "work_of_separation_J_per_m2": 0.43, "shortest_distance_across_A": 2.56, "interface_dipole_eV": null, "alignment": "between types I and II, as the two conduction edges are nearly level"}, "standard_errors": {}, "definitions": {"valence_offset_eV": "The film's valence edge less the substrate's.", "conduction_offset_eV": "The film's conduction edge less the substrate's.", "work_of_separation_J_per_m2": "The energy to part the interface into two relaxed slabs, with the film still strained.", "shortest_distance_across_A": "The shortest distance between an atom of the substrate and one of the film.", "interface_dipole_eV": "How far joining raises the film's levels against the substrate's, from where a common vacuum level puts them."}, "search": ["the learned potential PET-MAD, with D3's dispersion, relaxed 32 placings, and has a work of separation of 0.42 J/m² for this one, against its own bare slabs", "BN ends, before relaxing and in one cell of its face, in BN, BN at 3.2 Å", "AgCoO₂(0001) is made neutral by a partly filled outer plane, and ends, before relaxing and in 2 cells of its face, in Ag, O₂ at 2.1 Å"], "other_endings": [], "bonding": "shortest distance across 2.56 Å (Ag–N, the film's atom first); contacts within 1.17 times their covalent radii and 0.7 Å of both atoms' shortest: Ag–B 4.6 per nm² at 2.64–2.67 Å", "structure": {"cell_A": [[5.005, 0.0, 0.0], [0.0, 8.668, 0.0], [0.0, 0.0, 56.0]], "symbols": "B N B N B N B N B N B N B N B N B N B N B N B N B N B N B N B N B N B N B N B N B N B N B N B N B N B N B N B N B N B N B N B N B N B N B N B N B N B N B N B N B N B N B N B N B N B N B N B N Ag O O Co Co O O Ag Ag O O Co Co O O Ag Ag O O Co Co O O Ag Ag O O Co Co O O Ag Ag O O Co Co O O Ag Ag O O Co Co O O Ag Ag O O Co Co O O Ag Ag O O Co Co O O Ag Ag O O Co Co O O Ag Ag O O Co Co O O Ag Ag O O Co Co O O Ag Ag O O Co Co O O Ag", "substrate_atoms": 96, "positions_from_the_learned_potential_A": [[0.02, 1.44, 6.74], [1.27, 0.72, 6.73], [1.24, 0.71, 10.06], [4.99, 1.44, 10.06], [0.0, 1.44, 13.43], [1.25, 0.72, 13.43], [1.25, 0.72, 16.66], [0.0, 1.44, 16.66], [4.99, 1.42, 20.01], [1.24, 0.7, 20.01], [1.2, 0.67, 23.33], [4.95, 1.38, 23.28], [2.52, 1.44, 6.74], [3.77, 0.72, 6.73], [3.74, 0.71, 10.06], [2.49, 1.44, 10.06], [2.5, 1.44, 13.43], [3.75, 0.72, 13.43], [3.75, 0.72, 16.66], [2.5, 1.44, 16.66], [2.49, 1.42, 20.01], [3.74, 0.7, 20.01], [3.7, 0.66, 23.29], [2.45, 1.38, 23.3], [1.27, 3.61, 6.74], [2.52, 2.89, 6.73], [2.49, 2.88, 10.06], [1.24, 3.6, 10.06], [1.25, 3.61, 13.43], [2.5, 2.89, 13.43], [2.5, 2.89, 16.66], [1.25, 3.61, 16.66], [1.24, 3.58, 20.01], [2.49, 2.86, 20.01], [2.46, 2.82, 23.33], [1.2, 3.54, 23.38], [0.02, 5.78, 6.74], [1.27, 5.06, 6.73], [1.24, 5.05, 10.06], [4.99, 5.77, 10.06], [0.0, 5.78, 13.43], [1.25, 5.06, 13.43], [1.25, 5.06, 16.66], [0.0, 5.78, 16.66], [4.99, 5.75, 20.02], [1.24, 5.03, 20.02], [1.21, 4.99, 23.41], [4.95, 5.71, 23.41], [3.77, 3.61, 6.74], [0.02, 2.89, 6.73], [5.0, 2.88, 10.06], [3.74, 3.6, 10.06], [3.75, 3.61, 13.43], [5.0, 2.89, 13.43], [5.0, 2.89, 16.66], [3.75, 3.61, 16.66], [3.74, 3.58, 20.01], [4.99, 2.86, 20.01], [4.95, 2.82, 23.36], [3.7, 3.55, 23.33], [2.52, 5.78, 6.74], [3.77, 5.06, 6.73], [3.74, 5.05, 10.06], [2.49, 5.77, 10.06], [2.5, 5.78, 13.43], [3.75, 5.06, 13.43], [3.75, 5.06, 16.66], [2.5, 5.78, 16.66], [2.49, 5.75, 20.02], [3.74, 5.03, 20.02], [3.69, 4.98, 23.37], [2.46, 5.72, 23.35], [1.27, 7.95, 6.74], [2.52, 7.22, 6.73], [2.49, 7.21, 10.06], [1.24, 7.94, 10.06], [1.25, 7.95, 13.43], [2.5, 7.22, 13.43], [2.5, 7.22, 16.66], [1.25, 7.95, 16.66], [1.24, 7.92, 20.02], [2.49, 7.2, 20.02], [2.46, 7.16, 23.35], [1.2, 7.88, 23.38], [3.77, 7.95, 6.74], [0.02, 7.22, 6.73], [5.0, 7.21, 10.06], [3.74, 7.94, 10.06], [3.75, 7.95, 13.43], [5.0, 7.22, 13.43], [5.0, 7.22, 16.66], [3.75, 7.95, 16.66], [3.74, 7.92, 20.01], [4.99, 7.2, 20.02], [4.94, 7.17, 23.38], [3.7, 7.88, 23.32], [3.11, 7.11, 49.27], [1.62, 7.11, 47.56], [4.06, 5.66, 47.6], [2.42, 5.66, 46.62], [4.92, 7.11, 46.67], [3.27, 7.11, 45.7], [0.74, 5.66, 45.72], [3.26, 7.11, 43.61], [0.75, 5.66, 43.61], [3.26, 7.11, 41.51], [0.76, 5.66, 41.51], [2.42, 5.66, 40.56], [4.93, 7.11, 40.56], [1.59, 7.11, 39.61], [4.09, 5.67, 39.61], [1.59, 7.11, 37.51], [4.09, 5.67, 37.51], [1.59, 7.11, 35.4], [4.09, 5.66, 35.4], [2.42, 5.66, 34.45], [4.92, 7.11, 34.45], [3.26, 7.11, 33.5], [0.75, 5.66, 33.5], [3.26, 7.11, 31.4], [0.75, 5.66, 31.4], [3.24, 7.12, 29.3], [0.77, 5.67, 29.32], [2.42, 5.67, 28.36], [4.92, 7.12, 28.4], [1.56, 7.1, 27.41], [4.11, 5.67, 27.47], [0.51, 5.66, 25.75], [3.11, 1.33, 49.27], [1.62, 1.33, 47.56], [4.06, 8.55, 47.6], [2.42, 8.55, 46.62], [4.92, 1.33, 46.67], [3.27, 1.33, 45.7], [0.74, 8.55, 45.72], [3.26, 1.33, 43.61], [0.75, 8.55, 43.61], [3.26, 1.33, 41.51], [0.76, 8.55, 41.51], [2.42, 8.55, 40.56], [4.93, 1.33, 40.56], [1.59, 1.33, 39.61], [4.09, 8.56, 39.61], [1.59, 1.33, 37.51], [4.09, 8.56, 37.51], [1.59, 1.33, 35.4], [4.09, 8.55, 35.4], [2.42, 8.55, 34.45], [4.92, 1.33, 34.45], [3.26, 1.33, 33.5], [0.75, 8.55, 33.5], [3.26, 1.33, 31.4], [0.75, 8.55, 31.4], [3.24, 1.33, 29.29], [0.77, 8.56, 29.31], [2.43, 8.56, 28.34], [4.92, 1.33, 28.4], [1.56, 1.34, 27.4], [4.13, 8.56, 27.43], [0.71, 8.56, 25.74], [3.11, 4.22, 49.27], [1.62, 4.22, 47.56], [4.06, 2.77, 47.6], [2.42, 2.77, 46.62], [4.92, 4.22, 46.67], [3.27, 4.22, 45.7], [0.74, 2.77, 45.72], [3.26, 4.22, 43.61], [0.75, 2.77, 43.61], [3.26, 4.22, 41.51], [0.76, 2.77, 41.51], [2.42, 2.78, 40.56], [4.93, 4.22, 40.56], [1.59, 4.22, 39.61], [4.09, 2.78, 39.61], [1.59, 4.22, 37.51], [4.09, 2.78, 37.51], [1.59, 4.22, 35.4], [4.09, 2.78, 35.4], [2.42, 2.77, 34.45], [4.92, 4.22, 34.45], [3.26, 4.22, 33.5], [0.75, 2.77, 33.5], [3.26, 4.22, 31.4], [0.75, 2.77, 31.4], [3.23, 4.22, 29.31], [0.77, 2.77, 29.32], [2.42, 2.78, 28.35], [4.91, 4.22, 28.41], [1.55, 4.23, 27.41], [4.12, 2.78, 27.45], [0.57, 2.8, 25.74]], "relaxed_positions_A": [[0.02, 1.44, 6.74], [1.27, 0.72, 6.73], [1.24, 0.71, 10.06], [4.99, 1.44, 10.06], [0.0, 1.44, 13.43], [1.25, 0.72, 13.43], [1.25, 0.72, 16.66], [0.0, 1.44, 16.66], [4.98, 1.42, 19.92], [1.23, 0.7, 19.91], [1.22, 0.68, 23.21], [4.97, 1.4, 23.16], [2.52, 1.44, 6.74], [3.77, 0.72, 6.73], [3.74, 0.71, 10.06], [2.49, 1.44, 10.06], [2.5, 1.44, 13.43], [3.75, 0.72, 13.43], [3.75, 0.72, 16.66], [2.5, 1.44, 16.66], [2.48, 1.42, 19.92], [3.73, 0.7, 19.91], [3.72, 0.68, 23.19], [2.47, 1.4, 23.18], [1.27, 3.61, 6.74], [2.52, 2.89, 6.73], [2.49, 2.88, 10.06], [1.24, 3.6, 10.06], [1.25, 3.61, 13.43], [2.5, 2.89, 13.43], [2.5, 2.89, 16.66], [1.25, 3.61, 16.66], [1.23, 3.59, 19.92], [2.48, 2.87, 19.92], [2.47, 2.84, 23.22], [1.22, 3.56, 23.25], [0.02, 5.78, 6.74], [1.27, 5.06, 6.73], [1.24, 5.05, 10.06], [4.99, 5.77, 10.06], [0.0, 5.78, 13.43], [1.25, 5.06, 13.43], [1.25, 5.06, 16.66], [0.0, 5.78, 16.66], [4.98, 5.76, 19.93], [1.23, 5.03, 19.93], [1.23, 5.01, 23.29], [4.97, 5.73, 23.28], [3.77, 3.61, 6.74], [0.02, 2.89, 6.73], [5.0, 2.88, 10.06], [3.74, 3.6, 10.06], [3.75, 3.61, 13.43], [5.0, 2.89, 13.43], [5.0, 2.89, 16.66], [3.75, 3.61, 16.66], [3.73, 3.59, 19.92], [4.99, 2.87, 19.92], [4.97, 2.84, 23.24], [3.72, 3.57, 23.22], [2.52, 5.78, 6.74], [3.77, 5.06, 6.73], [3.74, 5.05, 10.06], [2.49, 5.77, 10.06], [2.5, 5.78, 13.43], [3.75, 5.06, 13.43], [3.75, 5.06, 16.66], [2.5, 5.78, 16.66], [2.48, 5.76, 19.93], [3.73, 5.03, 19.93], [3.72, 5.01, 23.27], [2.47, 5.74, 23.26], [1.27, 7.95, 6.74], [2.52, 7.22, 6.73], [2.49, 7.21, 10.06], [1.24, 7.94, 10.06], [1.25, 7.95, 13.43], [2.5, 7.22, 13.43], [2.5, 7.22, 16.66], [1.25, 7.95, 16.66], [1.23, 7.92, 19.92], [2.48, 7.2, 19.92], [2.48, 7.18, 23.25], [1.22, 7.9, 23.24], [3.77, 7.95, 6.74], [0.02, 7.22, 6.73], [5.0, 7.21, 10.06], [3.74, 7.94, 10.06], [3.75, 7.95, 13.43], [5.0, 7.22, 13.43], [5.0, 7.22, 16.66], [3.75, 7.95, 16.66], [3.73, 7.92, 19.92], [4.98, 7.2, 19.92], [4.97, 7.18, 23.26], [3.72, 7.9, 23.21], [3.1, 7.12, 49.33], [1.61, 7.11, 47.62], [4.05, 5.66, 47.67], [2.41, 5.67, 46.68], [4.92, 7.11, 46.73], [3.26, 7.11, 45.77], [0.73, 5.67, 45.79], [3.25, 7.11, 43.68], [0.75, 5.67, 43.68], [3.25, 7.11, 41.57], [0.75, 5.67, 41.57], [2.42, 5.67, 40.62], [4.92, 7.11, 40.62], [1.59, 7.11, 39.67], [4.09, 5.67, 39.67], [1.59, 7.11, 37.57], [4.09, 5.67, 37.57], [1.58, 7.11, 35.47], [4.08, 5.67, 35.47], [2.42, 5.67, 34.52], [4.92, 7.11, 34.52], [3.25, 7.11, 33.57], [0.75, 5.67, 33.57], [3.25, 7.11, 31.46], [0.75, 5.67, 31.46], [3.24, 7.11, 29.36], [0.76, 5.67, 29.37], [2.42, 5.66, 28.4], [4.91, 7.11, 28.44], [1.55, 7.1, 27.45], [4.1, 5.67, 27.5], [0.51, 5.65, 25.79], [3.1, 1.34, 49.33], [1.61, 1.33, 47.62], [4.05, 8.55, 47.67], [2.41, 8.56, 46.68], [4.92, 1.33, 46.73], [3.26, 1.33, 45.77], [0.73, 8.56, 45.79], [3.25, 1.33, 43.68], [0.75, 8.55, 43.68], [3.25, 1.33, 41.57], [0.75, 8.56, 41.57], [2.42, 8.56, 40.62], [4.92, 1.33, 40.62], [1.59, 1.33, 39.67], [4.09, 8.56, 39.67], [1.59, 1.34, 37.57], [4.09, 8.56, 37.57], [1.58, 1.33, 35.47], [4.08, 8.56, 35.47], [2.42, 8.56, 34.52], [4.92, 1.33, 34.52], [3.25, 1.33, 33.57], [0.75, 8.56, 33.57], [3.25, 1.33, 31.46], [0.75, 8.55, 31.46], [3.24, 1.33, 29.35], [0.77, 8.56, 29.37], [2.42, 8.55, 28.39], [4.92, 1.33, 28.44], [1.55, 1.33, 27.45], [4.12, 8.55, 27.47], [0.69, 8.55, 25.8], [3.1, 4.23, 49.33], [1.61, 4.22, 47.62], [4.05, 2.78, 47.67], [2.41, 2.78, 46.68], [4.92, 4.22, 46.73], [3.26, 4.22, 45.77], [0.73, 2.78, 45.79], [3.25, 4.22, 43.68], [0.75, 2.78, 43.68], [3.25, 4.22, 41.57], [0.75, 2.78, 41.57], [2.42, 2.78, 40.62], [4.92, 4.22, 40.62], [1.59, 4.22, 39.67], [4.09, 2.78, 39.67], [1.59, 4.23, 37.57], [4.09, 2.78, 37.57], [1.58, 4.22, 35.47], [4.08, 2.78, 35.47], [2.42, 2.78, 34.52], [4.92, 4.22, 34.52], [3.25, 4.22, 33.57], [0.75, 2.78, 33.57], [3.25, 4.22, 31.46], [0.75, 2.78, 31.46], [3.24, 4.22, 29.36], [0.76, 2.78, 29.37], [2.42, 2.78, 28.39], [4.91, 4.22, 28.45], [1.55, 4.23, 27.45], [4.11, 2.78, 27.48], [0.61, 2.78, 25.79]], "largest_force_eV_per_A": 0.037}, "notes_on_the_results": {"warnings": ["Alone, the slab of AgCoO₂ has states deep in its gap, as a face that isn't fully reconstructed does. Its bare levels, the dipole and the work may therefore be far from a real surface's, and so may the line-up where the crystals hardly bond.", "The joined cell has rearranged, moving an atom of Ag in AgCoO₂ by 1.7 Å, and another search could end elsewhere.", "Alone, the slab of AgCoO₂ has rearranged, moving an atom of Ag by 3.4 Å. Its bare levels are that slab's, and the work is measured against it.", "The joined cell is the search's own, and wasn't started again from the lower bare film, so it may not be the lowest. A lower one would have a higher work, and could have another line-up and dipole.", "The comparison with measurements had each search's own bare slabs and joined cell, so it doesn't test a work that is found this way."], "why_null": "Values of interface_dipole_eV that aren't known to be sound are left out."}, "run_times": ["structure search with the learned potential PET-MAD and D3 (192 atoms): 881 s on 16 vCPUs (AMD EPYC).", "r²SCAN+rVV10 potentials and edges of a bulk crystal in our DFT code, 2 runs (4 to 8 atoms): 3 to 4 s each on 16 vCPUs (AMD EPYC).", "HSE06 band edges of a bulk crystal in our DFT code, 2 runs (4 to 8 atoms): 4 to 9 s each on 16 vCPUs (AMD EPYC).", "r²SCAN+rVV10 relaxation of a slab in our DFT code, 3 runs (96 to 192 atoms): 33 to 860 s each on 16 vCPUs (AMD EPYC, Intel Xeon).", "r²SCAN+rVV10 single point of a slab in our DFT code, 3 runs (96 to 192 atoms): 26 to 453 s each on 16 vCPUs (AMD EPYC, Intel Xeon).", "r²SCAN+rVV10 relaxation of the film that starts from the table's slab in our DFT code (96 atoms): 172 s on 16 vCPUs (Intel Xeon).", "r²SCAN+rVV10 single point of the film that starts from the table's slab in our DFT code (96 atoms): 271 s on 16 vCPUs (Intel Xeon).", "HSE06 band edges of BN, at listed points and over the zone, in our DFT code (4 atoms): 6 s on 16 vCPUs (AMD EPYC).", "HSE06 band edges of AgCoO₂, at listed points and over the zone, in our DFT code (8 atoms): 13 s on 16 vCPUs (Intel Xeon)."]}